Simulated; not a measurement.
{"series": "O replaced by S (1 for each (1×1) cell), on bare (110) faces of the class: oxide", "what_changes": "the material, and with it the slab's cell and thickness", "about": "These values are gathered from the members' own records, and the series may have further members that aren't given here. A pair of members is compared in the methods that have both. The methods disagree on it if two put it in opposite orders, each by more than any stated margin, and it's otherwise too close to tell if one is within that margin. Signs are counted likewise. A percentage is null where the mean size is within the margin. Agreement between methods doesn't show that they're right.", "quantities": [{"quantity": "the mean energy of O(surface) + H₂S(g) → S(surface) + H₂O(g), in eV", "methods_and_checks": ["r²SCAN+rVV10, on the lowest structures that a search on learned potentials and DFT's relaxations found. A mean or a change counts from the starting surface. RPBE, rev-vdW-DF2 and HSE06 are single points on the r²SCAN+rVV10 structures and lattice, and of those only rev-vdW-DF2 has dispersion. The cell keeps the untreated lattice, so a modified layer can be strained. Energies have no zero-point, thermal or spin–orbit terms, and none is a barrier. These values haven't been checked against measurements."], "members": [{"member": "bare rutile GeO₂(110), at 5.6 per nm²", "note": "Back bonds broken in the cell, besides those of the atoms that were exchanged: 2. Added atoms that lie beneath a neighbour: 0. Atoms other than H, N, O, S and halogens that lie over 1.2 Å from the starting places that they best match: 1 Ge (up to 5.0 Å; 1 lifted by over 1.5 Å, and at most 2.6). New bonds among the surface's own atoms: 1 Ge–O.", "r²SCAN+rVV10": 0.07, "RPBE": 0.01, "rev-vdW-DF2": -0.03, "HSE06": 0.0}, {"member": "bare rutile SnO₂(110), at 4.7 per nm²", "note": "The added atoms lie on the surface, and break none of its back bonds.", "r²SCAN+rVV10": -0.54, "RPBE": -0.37, "rev-vdW-DF2": -0.56, "HSE06": -0.55}, {"member": "bare rutile TiO₂(110), at 5.2 per nm²", "note": "The added atoms lie on the surface, and break none of its back bonds.", "r²SCAN+rVV10": 0.66, "RPBE": 0.86, "rev-vdW-DF2": 0.63, "HSE06": 0.68}], "agreement": {"margin": 0.03, "all methods": {"on_each_member's_sign": {"agree": 2, "disagree": 0, "too_close_to_tell": 1}, "on_each_pair's_order": {"agree": 3, "disagree": 0}}, "RPBE against r²SCAN+rVV10": {"on_each_member's_sign": {"agree": 2, "disagree": 0, "too_close_to_tell": 1}, "on_each_pair's_order": {"agree": 3, "disagree": 0}, "mean_difference": 0.103, "mean_absolute_difference_as_percent_of_the_mean_size": 33.9, "mean_absolute_difference_in_changes_between_members_as_percent_of_their_mean_size": 21.7}, "rev-vdW-DF2 against r²SCAN+rVV10": {"on_each_member's_sign": {"agree": 2, "disagree": 0, "too_close_to_tell": 1}, "on_each_pair's_order": {"agree": 3, "disagree": 0}, "mean_difference": -0.05, "mean_absolute_difference_as_percent_of_the_mean_size": 11.8, "mean_absolute_difference_in_changes_between_members_as_percent_of_their_mean_size": 6.7}, "HSE06 against r²SCAN+rVV10": {"on_each_member's_sign": {"agree": 2, "disagree": 0, "too_close_to_tell": 1}, "on_each_pair's_order": {"agree": 3, "disagree": 0}, "mean_difference": -0.02, "mean_absolute_difference_as_percent_of_the_mean_size": 7.9, "mean_absolute_difference_in_changes_between_members_as_percent_of_their_mean_size": 7.5}}}, {"quantity": "the rise of the vacuum level over the slab's inside, in eV", "methods_and_checks": [{"for": ["bare rutile GeO₂(110), at 5.6 per nm²"], "about": "r²SCAN+rVV10, on the lowest structures that a search on learned potentials and DFT's relaxations found. A mean or a change counts from the starting surface. RPBE, rev-vdW-DF2 and HSE06 are single points on the r²SCAN+rVV10 structures and lattice, and of those only rev-vdW-DF2 has dispersion. The cell keeps the untreated lattice, so a modified layer can be strained. Energies have no zero-point, thermal or spin–orbit terms, and none is a barrier. These values haven't been checked against measurements. A rebuilt layer's shift of levels depends on the structure that its search ended in, which all the methods share. In 76 such layers a second search moved it by a mean 22% (0.24 eV) in r²SCAN+rVV10, and by up to 2 eV, with a change of sign. It moved 78 plain overlayers' shifts by a mean 4%, and seven of those by 0.05 to 0.5 eV."}, {"for": ["bare rutile SnO₂(110), at 4.7 per nm²", "bare rutile TiO₂(110), at 5.2 per nm²"], "about": "r²SCAN+rVV10, on the lowest structures that a search on learned potentials and DFT's relaxations found. A mean or a change counts from the starting surface. RPBE, rev-vdW-DF2 and HSE06 are single points on the r²SCAN+rVV10 structures and lattice, and of those only rev-vdW-DF2 has dispersion. The cell keeps the untreated lattice, so a modified layer can be strained. Energies have no zero-point, thermal or spin–orbit terms, and none is a barrier. These values haven't been checked against measurements."}], "members": [{"member": "bare rutile GeO₂(110), at 5.6 per nm²", "r²SCAN+rVV10": -0.18, "RPBE": -0.1, "rev-vdW-DF2": -0.26, "HSE06": -0.2}, {"member": "bare rutile SnO₂(110), at 4.7 per nm²", "r²SCAN+rVV10": -0.47, "RPBE": -0.39, "rev-vdW-DF2": -0.49, "HSE06": -0.53}, {"member": "bare rutile TiO₂(110), at 5.2 per nm²", "r²SCAN+rVV10": 0.5, "RPBE": 0.52, "rev-vdW-DF2": 0.4, "HSE06": 0.5}], "agreement": {"margin": 0.03, "all methods": {"on_each_member's_sign": {"agree": 3, "disagree": 0}, "on_each_pair's_order": {"agree": 3, "disagree": 0}}, "RPBE against r²SCAN+rVV10": {"on_each_member's_sign": {"agree": 3, "disagree": 0}, "on_each_pair's_order": {"agree": 3, "disagree": 0}, "mean_difference": 0.06, "mean_absolute_difference_as_percent_of_the_mean_size": 15.7, "mean_absolute_difference_in_changes_between_members_as_percent_of_their_mean_size": 6.2}, "rev-vdW-DF2 against r²SCAN+rVV10": {"on_each_member's_sign": {"agree": 3, "disagree": 0}, "on_each_pair's_order": {"agree": 3, "disagree": 0}, "mean_difference": -0.0667, "mean_absolute_difference_as_percent_of_the_mean_size": 17.4, "mean_absolute_difference_in_changes_between_members_as_percent_of_their_mean_size": 8.2}, "HSE06 against r²SCAN+rVV10": {"on_each_member's_sign": {"agree": 3, "disagree": 0}, "on_each_pair's_order": {"agree": 3, "disagree": 0}, "mean_difference": -0.0267, "mean_absolute_difference_as_percent_of_the_mean_size": 7.0, "mean_absolute_difference_in_changes_between_members_as_percent_of_their_mean_size": 6.2}}}]}